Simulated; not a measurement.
{"series": "Thermal ALD on CoSi(100) from Co(acac)2", "what_changes": "the co-reactant", "about": "These values are gathered from the members' own records, and the series may have further members that aren't given here. A pair of members is compared in the methods that have both. The methods disagree on it if two put it in opposite orders, each by more than any stated margin, and it's otherwise too close to tell if one is within that margin. Signs are counted likewise. A percentage is null where the mean size is within the margin. Agreement between methods doesn't show that they're right.", "quantities": [{"quantity": "the lowest temperature at which the film grows, limited or not, in K", "methods_and_checks": ["Our own mean-field simulations of thermal ALD on one face of the film, every 25 °C from 50 to 650 °C, with rate constants from plane-wave DFT: rev-vdW-DF2's structures and vibrations, and each functional's single points. Doses are 10 Pa of the precursor for 2 s and 100 Pa of each co-reactant for 10 s. optB88-vdW is close kin to rev-vdW-DF2, and RPBE has no dispersion, which can give a molecule a false barrier to landing. The model has only the film's own surface and buries free carbon only where a quantity says so, so it can miss the decomposition that ends a real window. It assumes that by-products never return, so that an uphill cycle can run, that a dose of Si or B limits itself, and that just one layer of a compound film can react in a cycle, and mixes freely. It also assumes that H and a co-reactant's own species don't crowd the precursor's, though in DFT's layers they do. Many windows rest on that, so a note gives rev-vdW-DF2's value with shared crowding where it differs. Each cycle has its own list of steps, whose choice can change a carbon-bearing precursor's growth hundreds of times, and decide whether there is any. A full layer can jam, since a step's products need their whole size in it, which can give a false lack of growth. Growth can be very sensitive to those sizes: making one residue 7% smaller cut one cycle's a hundredfold, and giving fragments that differ only in H their own sizes, in place of one, moved some onsets by over 200 K, in several functionals alike. Growth counts as the film's where it's near its composition, the precursor doesn't go on depositing with its residues, and no one foreign solid stays favoured, with over one atom a nm² of its foreign elements on the face, through all the doses (in unlimited growth, the precursor's) of the last cycle, or of most of the last ones where they swing. One usually is after some dose, so a real film may be impure. Growth doesn't count as self-limited where a longer dose of the precursor, or of a co-reactant with Al or Zn, was found to raise the deposit steeply, to several layers. All four functionals put every checked deposition from a halide, a carbonyl or RuO4 too far uphill, by about half of its enthalpy's mean size, so a lack of growth, or etching, may be false even where they agree. This model missed our pass mark against published processes (70% of each outcome right, and temperatures within 50 K, better than guessing their median and 75% in order). So did an earlier version, whose cases guided its changes. It ran at its own doses, on flat faces, and is fitted to no case, but wasn't built blind to any. Growth counted, self-limited or not, at any temperature that the paper tried, unless one foreign solid stayed favoured. The figures are rev-vdW-DF2's. Its new cases are too few for a pass. Of 6 processes that grew the metal, it grew it in 3, but all of those are just old cases with one more dose. In 6 that grew an oxide or a nitride, it grew no metal, but nothing else either. For 7 precursors, its temperatures of decomposition were a mean 219 K from the published ones (42% of the absolute temperature; +162 K with its sign), or 120 K (23%; +40 K) if their carbon can become graphite, against 85 K for guessing their median. Many of the published ones are only upper bounds, and one is disputed. On the old cases, which are no test of the changes, it grew the metal in 19 of the 24 that did (RPBE in 4, and rev-vdW-DF2 in 2 if every adsorbate crowds every other), and wrongly in 3 of the 11 that didn't. It was off by 78 K (16%; +58 K) in 18 lowest reported temperatures of growth, against 47 K for guessing, and by 267 K (50%; +255 K) in 8 of decomposition, or 126 K (24%; +37 K) with graphite, against 86 K. Temperatures outside 50 to 650 °C count as those ends, and without graphite 9 of the 15 precursors didn't decompose below 650 °C. Most of the processes that grew the metal burn the ligands of Ru, Rh or Ir, and none confirms the model's growth from a chloride, or of a silicide or an aluminide. The model also missed our pass mark on published processes for Co, Cu, Ni, Pt, W and four nitrides, with no silicide or aluminide among them. They were listed beforehand, but the model was then changed after runs on closely related cycles, and a few weren't calculated. In rev-vdW-DF2 it grew the metal in 13 of 15 that did (7 if every adsorbate crowds every other, and 4 in RPBE), though two of those were only a Cu precursor's own decomposition. The count stayed at 13 until more of nitrogen's steps were added, which made it 14, but that came after these results had been seen, so the gain is no test. It grew the metal in just 2 of 12 more that had been set aside as poorer tests. It grew a conducting nitride in 2 of 10 that did, and only from 450 °C. Of 28 that gave an oxide, another nitride or nothing, it wrongly grew the conductor in 11 (4 with that crowding), and nothing in 14. With O₂ or O₃ as the only co-reactant, all 12 processes of Co, Cu, Ni and W really gave oxides, but it gave the metal in 7. It was off by a mean 122 K (23% of the absolute temperature; +89 K with its sign) in 11 lowest reported temperatures of growth, most of all on the nitrides, against 79 K for guessing their median. In 11 temperatures of decomposition, many only bounds and none on Cu or Ni, it was off by 264 K (51%; +264 K), or 135 K (26%; +84 K) with graphite, against 66 K. Those figures count as 650 °C the 2 that didn't grow below that, and the 7 that didn't decompose (1 with graphite)."], "members": [{"member": "Si2Cl6 and then H2", "note": "None up to 923 K in rev-vdW-DF2, optB88-vdW and RPBE. The cycles already deposit from 573 K in rev-vdW-DF2 (solid SiC), 623 K in r²SCAN+rVV10 (solid SiC) and 548 K in optB88-vdW (solid SiC), and only the favouring of that solid keeps this from counting. How much of it would form wasn't calculated. Any metal from the precursor by itself grows at this compound face's rates, though it would soon cover the face, so such growth may be false. The precursor's carbon has no sink in the model's main runs, so any that stays shuts the face, and limits the growth by assumption. A lack of deposition by the precursor alone, or a window's upper end, is therefore no sign that it's stable. In the other limit, if its carbon can also become graphite with no barrier, which may be too easy, the precursor alone still stops up to 650 °C in rev-vdW-DF2. Other residues, or fragments that don't reach bare C, can still shut the face, so that is no sign of stability either. Each functional takes free Co(acac)2 at its own lowest spin, with 1 unpaired electron in rev-vdW-DF2, but 3 in r²SCAN+rVV10. On the face they all began from rev-vdW-DF2's spin, so one that favours another may bind it too weakly, by up to several tenths of an eV. At 275 °C in rev-vdW-DF2 the cycles don't settle, but swing, and their mean is given. Such swings need the model's uniform layer, and may not be real. In rev-vdW-DF2 at 350 °C a dose converts or removes nearly all of the main solid in the one layer within reach, so with a deeper reach it might go on.", "r²SCAN+rVV10": 698.0}, {"member": "Si2H6", "note": "None up to 923 K in rev-vdW-DF2, r²SCAN+rVV10, optB88-vdW and RPBE. Any metal from the precursor by itself grows at this compound face's rates, though it would soon cover the face, so such growth may be false. The precursor's carbon has no sink in the model's main runs, so any that stays shuts the face, and limits the growth by assumption. A lack of deposition by the precursor alone, or a window's upper end, is therefore no sign that it's stable. In the other limit, if its carbon can also become graphite with no barrier, which may be too easy, the precursor alone still stops up to 650 °C in rev-vdW-DF2. Other residues, or fragments that don't reach bare C, can still shut the face, so that is no sign of stability either. Each functional takes free Co(acac)2 at its own lowest spin, with 1 unpaired electron in rev-vdW-DF2, but 3 in r²SCAN+rVV10. On the face they all began from rev-vdW-DF2's spin, so one that favours another may bind it too weakly, by up to several tenths of an eV."}, {"member": "Si3H8", "note": "None up to 923 K in rev-vdW-DF2, r²SCAN+rVV10, optB88-vdW and RPBE. Any metal from the precursor by itself grows at this compound face's rates, though it would soon cover the face, so such growth may be false. The precursor's carbon has no sink in the model's main runs, so any that stays shuts the face, and limits the growth by assumption. A lack of deposition by the precursor alone, or a window's upper end, is therefore no sign that it's stable. In the other limit, if its carbon can also become graphite with no barrier, which may be too easy, the precursor alone still stops up to 650 °C in rev-vdW-DF2. Other residues, or fragments that don't reach bare C, can still shut the face, so that is no sign of stability either. Each functional takes free Co(acac)2 at its own lowest spin, with 1 unpaired electron in rev-vdW-DF2, but 3 in r²SCAN+rVV10. On the face they all began from rev-vdW-DF2's spin, so one that favours another may bind it too weakly, by up to several tenths of an eV."}, {"member": "SiCl4 and then H2", "note": "None up to 923 K in RPBE. With shared crowding, none. The cycles already deposit from 573 K in rev-vdW-DF2 (solid SiC), 623 K in r²SCAN+rVV10 (solid SiC) and 573 K in optB88-vdW (solid SiC), and only the favouring of that solid keeps this from counting. How much of it would form wasn't calculated. At 375 °C rev-vdW-DF2 favours solid SiO2 after Co(acac)2, by 0.94 eV an atom; and SiO2 after SiCl4, by 0.81 eV an atom. The model keeps such atoms on top, for another dose to remove, so a real film may be less pure, or that solid. At 425 °C in rev-vdW-DF2; 375 °C in optB88-vdW the deposit's ratio of Si to Co is over an eighth off 1, so some or all of it is another silicide or the metal, though it counts as CoSi. Any metal from the precursor by itself grows at this compound face's rates, though it would soon cover the face, so such growth may be false. The precursor's carbon has no sink in the model's main runs, so any that stays shuts the face, and limits the growth by assumption. A lack of deposition by the precursor alone, or a window's upper end, is therefore no sign that it's stable. In the other limit, if its carbon can also become graphite with no barrier, which may be too easy, the precursor alone still stops up to 650 °C in rev-vdW-DF2. Other residues, or fragments that don't reach bare C, can still shut the face, so that is no sign of stability either. Each functional takes free Co(acac)2 at its own lowest spin, with 1 unpaired electron in rev-vdW-DF2, but 3 in r²SCAN+rVV10. On the face they all began from rev-vdW-DF2's spin, so one that favours another may bind it too weakly, by up to several tenths of an eV. At 325 and 375 °C in r²SCAN+rVV10; 275 °C in optB88-vdW the cycles don't settle, but swing, and their mean is given. Such swings need the model's uniform layer, and may not be real.", "rev-vdW-DF2": 623.0, "r²SCAN+rVV10": 698.0, "optB88-vdW": 623.0}, {"member": "SiH2Cl2", "note": "None up to 923 K in rev-vdW-DF2, r²SCAN+rVV10, optB88-vdW and RPBE. Any metal from the precursor by itself grows at this compound face's rates, though it would soon cover the face, so such growth may be false. The precursor's carbon has no sink in the model's main runs, so any that stays shuts the face, and limits the growth by assumption. A lack of deposition by the precursor alone, or a window's upper end, is therefore no sign that it's stable. In the other limit, if its carbon can also become graphite with no barrier, which may be too easy, the precursor alone still stops up to 650 °C in rev-vdW-DF2. Other residues, or fragments that don't reach bare C, can still shut the face, so that is no sign of stability either. Each functional takes free Co(acac)2 at its own lowest spin, with 1 unpaired electron in rev-vdW-DF2, but 3 in r²SCAN+rVV10. On the face they all began from rev-vdW-DF2's spin, so one that favours another may bind it too weakly, by up to several tenths of an eV."}, {"member": "SiH2I2", "note": "None up to 923 K in rev-vdW-DF2, r²SCAN+rVV10, optB88-vdW and RPBE. Any metal from the precursor by itself grows at this compound face's rates, though it would soon cover the face, so such growth may be false. The precursor's carbon has no sink in the model's main runs, so any that stays shuts the face, and limits the growth by assumption. A lack of deposition by the precursor alone, or a window's upper end, is therefore no sign that it's stable. In the other limit, if its carbon can also become graphite with no barrier, which may be too easy, the precursor alone still stops up to 650 °C in rev-vdW-DF2. Other residues, or fragments that don't reach bare C, can still shut the face, so that is no sign of stability either. Each functional takes free Co(acac)2 at its own lowest spin, with 1 unpaired electron in rev-vdW-DF2, but 3 in r²SCAN+rVV10. On the face they all began from rev-vdW-DF2's spin, so one that favours another may bind it too weakly, by up to several tenths of an eV."}, {"member": "SiH3CH3", "note": "None up to 923 K in rev-vdW-DF2, r²SCAN+rVV10, optB88-vdW and RPBE. Any metal from the precursor by itself grows at this compound face's rates, though it would soon cover the face, so such growth may be false. The precursor's carbon has no sink in the model's main runs, so any that stays shuts the face, and limits the growth by assumption. A lack of deposition by the precursor alone, or a window's upper end, is therefore no sign that it's stable. In the other limit, if its carbon can also become graphite with no barrier, which may be too easy, the precursor alone still stops up to 650 °C in rev-vdW-DF2. Other residues, or fragments that don't reach bare C, can still shut the face, so that is no sign of stability either. Each functional takes free Co(acac)2 at its own lowest spin, with 1 unpaired electron in rev-vdW-DF2, but 3 in r²SCAN+rVV10. On the face they all began from rev-vdW-DF2's spin, so one that favours another may bind it too weakly, by up to several tenths of an eV. "}, {"member": "SiH3Cl", "note": "None up to 923 K in rev-vdW-DF2, r²SCAN+rVV10, optB88-vdW and RPBE. Any metal from the precursor by itself grows at this compound face's rates, though it would soon cover the face, so such growth may be false. The precursor's carbon has no sink in the model's main runs, so any that stays shuts the face, and limits the growth by assumption. A lack of deposition by the precursor alone, or a window's upper end, is therefore no sign that it's stable. In the other limit, if its carbon can also become graphite with no barrier, which may be too easy, the precursor alone still stops up to 650 °C in rev-vdW-DF2. Other residues, or fragments that don't reach bare C, can still shut the face, so that is no sign of stability either. Each functional takes free Co(acac)2 at its own lowest spin, with 1 unpaired electron in rev-vdW-DF2, but 3 in r²SCAN+rVV10. On the face they all began from rev-vdW-DF2's spin, so one that favours another may bind it too weakly, by up to several tenths of an eV."}, {"member": "SiH3N(CH3)2", "note": "None up to 923 K in rev-vdW-DF2, r²SCAN+rVV10, optB88-vdW and RPBE. Any metal from the precursor by itself grows at this compound face's rates, though it would soon cover the face, so such growth may be false. The precursor's carbon has no sink in the model's main runs, so any that stays shuts the face, and limits the growth by assumption. A lack of deposition by the precursor alone, or a window's upper end, is therefore no sign that it's stable. In the other limit, if its carbon can also become graphite with no barrier, which may be too easy, the precursor alone still stops up to 650 °C in rev-vdW-DF2. Other residues, or fragments that don't reach bare C, can still shut the face, so that is no sign of stability either. Each functional takes free Co(acac)2 at its own lowest spin, with 1 unpaired electron in rev-vdW-DF2, but 3 in r²SCAN+rVV10. On the face they all began from rev-vdW-DF2's spin, so one that favours another may bind it too weakly, by up to several tenths of an eV."}, {"member": "SiH4", "note": "None up to 923 K in rev-vdW-DF2, r²SCAN+rVV10, optB88-vdW and RPBE. Any metal from the precursor by itself grows at this compound face's rates, though it would soon cover the face, so such growth may be false. The precursor's carbon has no sink in the model's main runs, so any that stays shuts the face, and limits the growth by assumption. A lack of deposition by the precursor alone, or a window's upper end, is therefore no sign that it's stable. In the other limit, if its carbon can also become graphite with no barrier, which may be too easy, the precursor alone still stops up to 650 °C in rev-vdW-DF2. Other residues, or fragments that don't reach bare C, can still shut the face, so that is no sign of stability either. Each functional takes free Co(acac)2 at its own lowest spin, with 1 unpaired electron in rev-vdW-DF2, but 3 in r²SCAN+rVV10. On the face they all began from rev-vdW-DF2's spin, so one that favours another may bind it too weakly, by up to several tenths of an eV."}, {"member": "SiH4 and then H2", "note": "None up to 923 K in rev-vdW-DF2, r²SCAN+rVV10, optB88-vdW and RPBE. Any metal from the precursor by itself grows at this compound face's rates, though it would soon cover the face, so such growth may be false. The precursor's carbon has no sink in the model's main runs, so any that stays shuts the face, and limits the growth by assumption. A lack of deposition by the precursor alone, or a window's upper end, is therefore no sign that it's stable. In the other limit, if its carbon can also become graphite with no barrier, which may be too easy, the precursor alone still stops up to 650 °C in rev-vdW-DF2. Other residues, or fragments that don't reach bare C, can still shut the face, so that is no sign of stability either. Each functional takes free Co(acac)2 at its own lowest spin, with 1 unpaired electron in rev-vdW-DF2, but 3 in r²SCAN+rVV10. On the face they all began from rev-vdW-DF2's spin, so one that favours another may bind it too weakly, by up to several tenths of an eV."}, {"member": "SiHCl3 and then H2", "note": "None up to 923 K in optB88-vdW and RPBE. With shared crowding, 623 K. The cycles already deposit from 548 K in rev-vdW-DF2 (solid SiC), and only the favouring of that solid keeps this from counting. How much of it would form wasn't calculated. At 375 °C rev-vdW-DF2 favours solid SiO2 after Co(acac)2, by 0.95 eV an atom; and C after SiHCl3, by 0.84 eV an atom. The model keeps such atoms on top, for another dose to remove, so a real film may be less pure, or that solid. Any metal from the precursor by itself grows at this compound face's rates, though it would soon cover the face, so such growth may be false. The precursor's carbon has no sink in the model's main runs, so any that stays shuts the face, and limits the growth by assumption. A lack of deposition by the precursor alone, or a window's upper end, is therefore no sign that it's stable. In the other limit, if its carbon can also become graphite with no barrier, which may be too easy, the precursor alone still stops up to 650 °C in rev-vdW-DF2. Other residues, or fragments that don't reach bare C, can still shut the face, so that is no sign of stability either. Each functional takes free Co(acac)2 at its own lowest spin, with 1 unpaired electron in rev-vdW-DF2, but 3 in r²SCAN+rVV10. On the face they all began from rev-vdW-DF2's spin, so one that favours another may bind it too weakly, by up to several tenths of an eV. Up to 400 °C the film is etched as CoCl2 in only some functionals (400 °C in optB88-vdW; 325 to 400 °C in RPBE), so that may be their error. At 325 °C that gas's vapour pressure is about 1e-1 Pa in rev-vdW-DF2, 1e-4 Pa in r²SCAN+rVV10, 1e-2 Pa in optB88-vdW and 1e9 Pa in RPBE.", "rev-vdW-DF2": 598.0, "r²SCAN+rVV10": 598.0}], "agreement": {"margin": 25.0, "all methods": {"on_each_member's_sign": {"agree": 2, "disagree": 0}, "on_each_pair's_order": {"agree": 0, "disagree": 0, "too_close_to_tell": 1}}, "rev-vdW-DF2 against r²SCAN+rVV10": {"on_each_member's_sign": {"agree": 2, "disagree": 0}, "on_each_pair's_order": {"agree": 0, "disagree": 0, "too_close_to_tell": 1}, "mean_difference": -37.5, "mean_absolute_difference_as_percent_of_the_mean_size": 5.8, "mean_absolute_difference_in_changes_between_members_as_percent_of_their_mean_size": 75.0}}}, {"quantity": "the width of the film's window of self-limited growth up to 400 °C, in K (25 for each temperature in it)", "methods_and_checks": ["Our own mean-field simulations of thermal ALD on one face of the film, every 25 °C from 50 to 650 °C, with rate constants from plane-wave DFT: rev-vdW-DF2's structures and vibrations, and each functional's single points. Doses are 10 Pa of the precursor for 2 s and 100 Pa of each co-reactant for 10 s. optB88-vdW is close kin to rev-vdW-DF2, and RPBE has no dispersion, which can give a molecule a false barrier to landing. The model has only the film's own surface and buries free carbon only where a quantity says so, so it can miss the decomposition that ends a real window. It assumes that by-products never return, so that an uphill cycle can run, that a dose of Si or B limits itself, and that just one layer of a compound film can react in a cycle, and mixes freely. It also assumes that H and a co-reactant's own species don't crowd the precursor's, though in DFT's layers they do. Many windows rest on that, so a note gives rev-vdW-DF2's value with shared crowding where it differs. Each cycle has its own list of steps, whose choice can change a carbon-bearing precursor's growth hundreds of times, and decide whether there is any. A full layer can jam, since a step's products need their whole size in it, which can give a false lack of growth. Growth can be very sensitive to those sizes: making one residue 7% smaller cut one cycle's a hundredfold, and giving fragments that differ only in H their own sizes, in place of one, moved some onsets by over 200 K, in several functionals alike. Growth counts as the film's where it's near its composition, the precursor doesn't go on depositing with its residues, and no one foreign solid stays favoured, with over one atom a nm² of its foreign elements on the face, through all the doses (in unlimited growth, the precursor's) of the last cycle, or of most of the last ones where they swing. One usually is after some dose, so a real film may be impure. Growth doesn't count as self-limited where a longer dose of the precursor, or of a co-reactant with Al or Zn, was found to raise the deposit steeply, to several layers. All four functionals put every checked deposition from a halide, a carbonyl or RuO4 too far uphill, by about half of its enthalpy's mean size, so a lack of growth, or etching, may be false even where they agree. This model missed our pass mark against published processes (70% of each outcome right, and temperatures within 50 K, better than guessing their median and 75% in order). So did an earlier version, whose cases guided its changes. It ran at its own doses, on flat faces, and is fitted to no case, but wasn't built blind to any. Growth counted, self-limited or not, at any temperature that the paper tried, unless one foreign solid stayed favoured. The figures are rev-vdW-DF2's. Its new cases are too few for a pass. Of 6 processes that grew the metal, it grew it in 3, but all of those are just old cases with one more dose. In 6 that grew an oxide or a nitride, it grew no metal, but nothing else either. For 7 precursors, its temperatures of decomposition were a mean 219 K from the published ones (42% of the absolute temperature; +162 K with its sign), or 120 K (23%; +40 K) if their carbon can become graphite, against 85 K for guessing their median. Many of the published ones are only upper bounds, and one is disputed. On the old cases, which are no test of the changes, it grew the metal in 19 of the 24 that did (RPBE in 4, and rev-vdW-DF2 in 2 if every adsorbate crowds every other), and wrongly in 3 of the 11 that didn't. It was off by 78 K (16%; +58 K) in 18 lowest reported temperatures of growth, against 47 K for guessing, and by 267 K (50%; +255 K) in 8 of decomposition, or 126 K (24%; +37 K) with graphite, against 86 K. Temperatures outside 50 to 650 °C count as those ends, and without graphite 9 of the 15 precursors didn't decompose below 650 °C. Most of the processes that grew the metal burn the ligands of Ru, Rh or Ir, and none confirms the model's growth from a chloride, or of a silicide or an aluminide. The model also missed our pass mark on published processes for Co, Cu, Ni, Pt, W and four nitrides, with no silicide or aluminide among them. They were listed beforehand, but the model was then changed after runs on closely related cycles, and a few weren't calculated. In rev-vdW-DF2 it grew the metal in 13 of 15 that did (7 if every adsorbate crowds every other, and 4 in RPBE), though two of those were only a Cu precursor's own decomposition. The count stayed at 13 until more of nitrogen's steps were added, which made it 14, but that came after these results had been seen, so the gain is no test. It grew the metal in just 2 of 12 more that had been set aside as poorer tests. It grew a conducting nitride in 2 of 10 that did, and only from 450 °C. Of 28 that gave an oxide, another nitride or nothing, it wrongly grew the conductor in 11 (4 with that crowding), and nothing in 14. With O₂ or O₃ as the only co-reactant, all 12 processes of Co, Cu, Ni and W really gave oxides, but it gave the metal in 7. It was off by a mean 122 K (23% of the absolute temperature; +89 K with its sign) in 11 lowest reported temperatures of growth, most of all on the nitrides, against 79 K for guessing their median. In 11 temperatures of decomposition, many only bounds and none on Cu or Ni, it was off by 264 K (51%; +264 K), or 135 K (26%; +84 K) with graphite, against 66 K. Those figures count as 650 °C the 2 that didn't grow below that, and the 7 that didn't decompose (1 with graphite)."], "members": [{"member": "Si2Cl6 and then H2", "note": "Any metal from the precursor by itself grows at this compound face's rates, though it would soon cover the face, so such growth may be false. The precursor's carbon has no sink in the model's main runs, so any that stays shuts the face, and limits the growth by assumption. A lack of deposition by the precursor alone, or a window's upper end, is therefore no sign that it's stable. In the other limit, if its carbon can also become graphite with no barrier, which may be too easy, the precursor alone still stops up to 650 °C in rev-vdW-DF2. Other residues, or fragments that don't reach bare C, can still shut the face, so that is no sign of stability either. Each functional takes free Co(acac)2 at its own lowest spin, with 1 unpaired electron in rev-vdW-DF2, but 3 in r²SCAN+rVV10. On the face they all began from rev-vdW-DF2's spin, so one that favours another may bind it too weakly, by up to several tenths of an eV. At 275 °C in rev-vdW-DF2 the cycles don't settle, but swing, and their mean is given. Such swings need the model's uniform layer, and may not be real. In rev-vdW-DF2 at 350 °C a dose converts or removes nearly all of the main solid in the one layer within reach, so with a deeper reach it might go on.", "rev-vdW-DF2": 0.0, "r²SCAN+rVV10": 0.0, "optB88-vdW": 0.0, "RPBE": 0.0}, {"member": "Si2H6", "note": "Any metal from the precursor by itself grows at this compound face's rates, though it would soon cover the face, so such growth may be false. The precursor's carbon has no sink in the model's main runs, so any that stays shuts the face, and limits the growth by assumption. A lack of deposition by the precursor alone, or a window's upper end, is therefore no sign that it's stable. In the other limit, if its carbon can also become graphite with no barrier, which may be too easy, the precursor alone still stops up to 650 °C in rev-vdW-DF2. Other residues, or fragments that don't reach bare C, can still shut the face, so that is no sign of stability either. Each functional takes free Co(acac)2 at its own lowest spin, with 1 unpaired electron in rev-vdW-DF2, but 3 in r²SCAN+rVV10. On the face they all began from rev-vdW-DF2's spin, so one that favours another may bind it too weakly, by up to several tenths of an eV.", "rev-vdW-DF2": 0.0, "r²SCAN+rVV10": 0.0, "optB88-vdW": 0.0, "RPBE": 0.0}, {"member": "Si3H8", "note": "Any metal from the precursor by itself grows at this compound face's rates, though it would soon cover the face, so such growth may be false. The precursor's carbon has no sink in the model's main runs, so any that stays shuts the face, and limits the growth by assumption. A lack of deposition by the precursor alone, or a window's upper end, is therefore no sign that it's stable. In the other limit, if its carbon can also become graphite with no barrier, which may be too easy, the precursor alone still stops up to 650 °C in rev-vdW-DF2. Other residues, or fragments that don't reach bare C, can still shut the face, so that is no sign of stability either. Each functional takes free Co(acac)2 at its own lowest spin, with 1 unpaired electron in rev-vdW-DF2, but 3 in r²SCAN+rVV10. On the face they all began from rev-vdW-DF2's spin, so one that favours another may bind it too weakly, by up to several tenths of an eV.", "rev-vdW-DF2": 0.0, "r²SCAN+rVV10": 0.0, "optB88-vdW": 0.0, "RPBE": 0.0}, {"member": "SiCl4 and then H2", "note": "With shared crowding, 0 K. At 375 °C rev-vdW-DF2 favours solid SiO2 after Co(acac)2, by 0.94 eV an atom; and SiO2 after SiCl4, by 0.81 eV an atom. The model keeps such atoms on top, for another dose to remove, so a real film may be less pure, or that solid. At 425 °C in rev-vdW-DF2; 375 °C in optB88-vdW the deposit's ratio of Si to Co is over an eighth off 1, so some or all of it is another silicide or the metal, though it counts as CoSi. Any metal from the precursor by itself grows at this compound face's rates, though it would soon cover the face, so such growth may be false. The precursor's carbon has no sink in the model's main runs, so any that stays shuts the face, and limits the growth by assumption. A lack of deposition by the precursor alone, or a window's upper end, is therefore no sign that it's stable. In the other limit, if its carbon can also become graphite with no barrier, which may be too easy, the precursor alone still stops up to 650 °C in rev-vdW-DF2. Other residues, or fragments that don't reach bare C, can still shut the face, so that is no sign of stability either. Each functional takes free Co(acac)2 at its own lowest spin, with 1 unpaired electron in rev-vdW-DF2, but 3 in r²SCAN+rVV10. On the face they all began from rev-vdW-DF2's spin, so one that favours another may bind it too weakly, by up to several tenths of an eV. At 325 and 375 °C in r²SCAN+rVV10; 275 °C in optB88-vdW the cycles don't settle, but swing, and their mean is given. Such swings need the model's uniform layer, and may not be real.", "rev-vdW-DF2": 75.0, "r²SCAN+rVV10": 0.0, "optB88-vdW": 50.0, "RPBE": 0.0}, {"member": "SiH2Cl2", "note": "Any metal from the precursor by itself grows at this compound face's rates, though it would soon cover the face, so such growth may be false. The precursor's carbon has no sink in the model's main runs, so any that stays shuts the face, and limits the growth by assumption. A lack of deposition by the precursor alone, or a window's upper end, is therefore no sign that it's stable. In the other limit, if its carbon can also become graphite with no barrier, which may be too easy, the precursor alone still stops up to 650 °C in rev-vdW-DF2. Other residues, or fragments that don't reach bare C, can still shut the face, so that is no sign of stability either. Each functional takes free Co(acac)2 at its own lowest spin, with 1 unpaired electron in rev-vdW-DF2, but 3 in r²SCAN+rVV10. On the face they all began from rev-vdW-DF2's spin, so one that favours another may bind it too weakly, by up to several tenths of an eV.", "rev-vdW-DF2": 0.0, "r²SCAN+rVV10": 0.0, "optB88-vdW": 0.0, "RPBE": 0.0}, {"member": "SiH2I2", "note": "Any metal from the precursor by itself grows at this compound face's rates, though it would soon cover the face, so such growth may be false. The precursor's carbon has no sink in the model's main runs, so any that stays shuts the face, and limits the growth by assumption. A lack of deposition by the precursor alone, or a window's upper end, is therefore no sign that it's stable. In the other limit, if its carbon can also become graphite with no barrier, which may be too easy, the precursor alone still stops up to 650 °C in rev-vdW-DF2. Other residues, or fragments that don't reach bare C, can still shut the face, so that is no sign of stability either. Each functional takes free Co(acac)2 at its own lowest spin, with 1 unpaired electron in rev-vdW-DF2, but 3 in r²SCAN+rVV10. On the face they all began from rev-vdW-DF2's spin, so one that favours another may bind it too weakly, by up to several tenths of an eV.", "rev-vdW-DF2": 0.0, "r²SCAN+rVV10": 0.0, "optB88-vdW": 0.0, "RPBE": 0.0}, {"member": "SiH3CH3", "note": "Any metal from the precursor by itself grows at this compound face's rates, though it would soon cover the face, so such growth may be false. The precursor's carbon has no sink in the model's main runs, so any that stays shuts the face, and limits the growth by assumption. A lack of deposition by the precursor alone, or a window's upper end, is therefore no sign that it's stable. In the other limit, if its carbon can also become graphite with no barrier, which may be too easy, the precursor alone still stops up to 650 °C in rev-vdW-DF2. Other residues, or fragments that don't reach bare C, can still shut the face, so that is no sign of stability either. Each functional takes free Co(acac)2 at its own lowest spin, with 1 unpaired electron in rev-vdW-DF2, but 3 in r²SCAN+rVV10. On the face they all began from rev-vdW-DF2's spin, so one that favours another may bind it too weakly, by up to several tenths of an eV. ", "rev-vdW-DF2": 0.0, "r²SCAN+rVV10": 0.0, "optB88-vdW": 0.0, "RPBE": 0.0}, {"member": "SiH3Cl", "note": "Any metal from the precursor by itself grows at this compound face's rates, though it would soon cover the face, so such growth may be false. The precursor's carbon has no sink in the model's main runs, so any that stays shuts the face, and limits the growth by assumption. A lack of deposition by the precursor alone, or a window's upper end, is therefore no sign that it's stable. In the other limit, if its carbon can also become graphite with no barrier, which may be too easy, the precursor alone still stops up to 650 °C in rev-vdW-DF2. Other residues, or fragments that don't reach bare C, can still shut the face, so that is no sign of stability either. Each functional takes free Co(acac)2 at its own lowest spin, with 1 unpaired electron in rev-vdW-DF2, but 3 in r²SCAN+rVV10. On the face they all began from rev-vdW-DF2's spin, so one that favours another may bind it too weakly, by up to several tenths of an eV.", "rev-vdW-DF2": 0.0, "r²SCAN+rVV10": 0.0, "optB88-vdW": 0.0, "RPBE": 0.0}, {"member": "SiH3N(CH3)2", "note": "Any metal from the precursor by itself grows at this compound face's rates, though it would soon cover the face, so such growth may be false. The precursor's carbon has no sink in the model's main runs, so any that stays shuts the face, and limits the growth by assumption. A lack of deposition by the precursor alone, or a window's upper end, is therefore no sign that it's stable. In the other limit, if its carbon can also become graphite with no barrier, which may be too easy, the precursor alone still stops up to 650 °C in rev-vdW-DF2. Other residues, or fragments that don't reach bare C, can still shut the face, so that is no sign of stability either. Each functional takes free Co(acac)2 at its own lowest spin, with 1 unpaired electron in rev-vdW-DF2, but 3 in r²SCAN+rVV10. On the face they all began from rev-vdW-DF2's spin, so one that favours another may bind it too weakly, by up to several tenths of an eV.", "rev-vdW-DF2": 0.0, "r²SCAN+rVV10": 0.0, "optB88-vdW": 0.0, "RPBE": 0.0}, {"member": "SiH4", "note": "Any metal from the precursor by itself grows at this compound face's rates, though it would soon cover the face, so such growth may be false. The precursor's carbon has no sink in the model's main runs, so any that stays shuts the face, and limits the growth by assumption. A lack of deposition by the precursor alone, or a window's upper end, is therefore no sign that it's stable. In the other limit, if its carbon can also become graphite with no barrier, which may be too easy, the precursor alone still stops up to 650 °C in rev-vdW-DF2. Other residues, or fragments that don't reach bare C, can still shut the face, so that is no sign of stability either. Each functional takes free Co(acac)2 at its own lowest spin, with 1 unpaired electron in rev-vdW-DF2, but 3 in r²SCAN+rVV10. On the face they all began from rev-vdW-DF2's spin, so one that favours another may bind it too weakly, by up to several tenths of an eV.", "rev-vdW-DF2": 0.0, "r²SCAN+rVV10": 0.0, "optB88-vdW": 0.0, "RPBE": 0.0}, {"member": "SiH4 and then H2", "note": "Any metal from the precursor by itself grows at this compound face's rates, though it would soon cover the face, so such growth may be false. The precursor's carbon has no sink in the model's main runs, so any that stays shuts the face, and limits the growth by assumption. A lack of deposition by the precursor alone, or a window's upper end, is therefore no sign that it's stable. In the other limit, if its carbon can also become graphite with no barrier, which may be too easy, the precursor alone still stops up to 650 °C in rev-vdW-DF2. Other residues, or fragments that don't reach bare C, can still shut the face, so that is no sign of stability either. Each functional takes free Co(acac)2 at its own lowest spin, with 1 unpaired electron in rev-vdW-DF2, but 3 in r²SCAN+rVV10. On the face they all began from rev-vdW-DF2's spin, so one that favours another may bind it too weakly, by up to several tenths of an eV.", "rev-vdW-DF2": 0.0, "r²SCAN+rVV10": 0.0, "optB88-vdW": 0.0, "RPBE": 0.0}, {"member": "SiHCl3 and then H2", "note": "With shared crowding, 50 K. At 375 °C rev-vdW-DF2 favours solid SiO2 after Co(acac)2, by 0.95 eV an atom; and C after SiHCl3, by 0.84 eV an atom. The model keeps such atoms on top, for another dose to remove, so a real film may be less pure, or that solid. Any metal from the precursor by itself grows at this compound face's rates, though it would soon cover the face, so such growth may be false. The precursor's carbon has no sink in the model's main runs, so any that stays shuts the face, and limits the growth by assumption. A lack of deposition by the precursor alone, or a window's upper end, is therefore no sign that it's stable. In the other limit, if its carbon can also become graphite with no barrier, which may be too easy, the precursor alone still stops up to 650 °C in rev-vdW-DF2. Other residues, or fragments that don't reach bare C, can still shut the face, so that is no sign of stability either. Each functional takes free Co(acac)2 at its own lowest spin, with 1 unpaired electron in rev-vdW-DF2, but 3 in r²SCAN+rVV10. On the face they all began from rev-vdW-DF2's spin, so one that favours another may bind it too weakly, by up to several tenths of an eV. Up to 400 °C the film is etched as CoCl2 in only some functionals (400 °C in optB88-vdW; 325 to 400 °C in RPBE), so that may be their error. At 325 °C that gas's vapour pressure is about 1e-1 Pa in rev-vdW-DF2, 1e-4 Pa in r²SCAN+rVV10, 1e-2 Pa in optB88-vdW and 1e9 Pa in RPBE.", "rev-vdW-DF2": 100.0, "r²SCAN+rVV10": 75.0, "optB88-vdW": 0.0, "RPBE": 0.0}], "agreement": {"margin": 25.0, "all methods but RPBE": {"on_each_member's_sign": {"agree": 0, "disagree": 0, "too_close_to_tell": 12}, "on_each_pair's_order": {"agree": 0, "disagree": 1, "too_close_to_tell": 65}}, "all methods": {"on_each_member's_sign": {"agree": 0, "disagree": 0, "too_close_to_tell": 12}, "on_each_pair's_order": {"agree": 0, "disagree": 1, "too_close_to_tell": 65}}, "r²SCAN+rVV10 against rev-vdW-DF2": {"on_each_member's_sign": {"agree": 1, "disagree": 0, "too_close_to_tell": 11}, "on_each_pair's_order": {"agree": 10, "disagree": 0, "too_close_to_tell": 56}, "mean_difference": -8.33, "mean_absolute_difference_as_percent_of_the_mean_size": null, "mean_absolute_difference_in_changes_between_members_as_percent_of_their_mean_size": 59.2}, "optB88-vdW against rev-vdW-DF2": {"on_each_member's_sign": {"agree": 1, "disagree": 0, "too_close_to_tell": 11}, "on_each_pair's_order": {"agree": 10, "disagree": 0, "too_close_to_tell": 56}, "mean_difference": -10.4, "mean_absolute_difference_as_percent_of_the_mean_size": null, "mean_absolute_difference_in_changes_between_members_as_percent_of_their_mean_size": 74.6}, "RPBE against rev-vdW-DF2": {"on_each_member's_sign": {"agree": 0, "disagree": 0, "too_close_to_tell": 12}, "on_each_pair's_order": {"agree": 0, "disagree": 0, "too_close_to_tell": 66}, "mean_difference": -14.6, "mean_absolute_difference_as_percent_of_the_mean_size": null, "mean_absolute_difference_in_changes_between_members_as_percent_of_their_mean_size": 100.0}}}]}